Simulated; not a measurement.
{"series": "Reactions with AlH3 in the gas: exchange of ligands, by its Al–H, at a precursor's CH3", "what_changes": "the precursor, which may be a fragment of one or the product of its earlier exchanges, and may never have been made", "about": "These values are gathered from the members' own records, and the series may have further members that aren't given here. A pair of members is compared in the methods that have both. The methods disagree on it if two put it in opposite orders, each by more than any stated margin, and it's otherwise too close to tell if one is within that margin. Signs are counted likewise. A percentage is null where the mean size is within the margin. Agreement between methods doesn't show that they're right.", "quantities": [{"quantity": "the reaction's enthalpy at 298 K, in kJ/mol", "methods_and_checks": ["Single points in def2-TZVPD in PySCF, on ωB97X-D3(BJ) structures (or in a few cases ωB97X-V's) that the learned potential OrbMol-v2 proposed, with harmonic thermal terms. Each is one reaction of free molecules in the gas, which was listed by rule, and the pair may react faster in another way. Against measurements on small molecules, ωB97M-V missed three of our five marks. Its reaction enthalpies are off by 7 kJ/mol on average (8%) in 27 cases with no transition metal, which passed, and by 20 (24%) in 14 with one, which missed. Its 16 rates of abstraction are off threefold on average, which passed. Its 12 other rates are off twentyfold, and their changes between like cases by 106%, which missed. The worst are its only two of transition metals: Ti(NMe2)4 with NH3 is ten million times too slow, for no known reason, and Fe(CO)4 with H2, which changes spin, 20,000 times too fast. Its 20 activation energies are off by 7 kJ/mol (42%), which missed. In that order CCSD(T), which lacks that Ti case, is off by 6%, 16%, elevenfold, eightfold and 21%. Four more cases have no calculated rate. Nearly all the rates are of silanes and germanes, and none is of Mo, W, Ru, Rh or Ir, nor of an exchange between centres, a silylation, an addition to an oxo or a transfer of O."], "members": [{"member": "Al(CH3)2Cl + AlH3 → AlH(CH3)Cl + AlH2(CH3)", "note": "Its own record has doubts.", "ωB97M-V": 4.1, "PW6B95-D3(BJ)": 3.6, "PBE0-D3(BJ)": 3.9, "r²SCAN-D4": 3.6}, {"member": "Al(CH3)3 + AlH3 → AlH(CH3)2 + AlH2(CH3)", "note": "Its own record has doubts.", "ωB97M-V": -0.6, "PW6B95-D3(BJ)": -1.1, "PBE0-D3(BJ)": -1.0, "r²SCAN-D4": -1.2}, {"member": "Al(CH3CH(CH3)O)(CH3)2 + AlH3 → AlH(CH3CH(CH3)O)(CH3) + AlH2(CH3)", "note": "Its own record has doubts.", "ωB97M-V": 0.3, "PW6B95-D3(BJ)": -0.5, "PBE0-D3(BJ)": -0.2, "r²SCAN-D4": -0.4}, {"member": "AlH(CH3)2 + AlH3 → AlH2(CH3) + AlH2(CH3)", "note": "Its own record has doubts.", "ωB97M-V": -0.1, "PW6B95-D3(BJ)": -0.4, "PBE0-D3(BJ)": -0.3, "r²SCAN-D4": -0.4}, {"member": "AlH(CH3)Cl + AlH3 → AlH2Cl + AlH2(CH3)", "note": "Its own record has doubts.", "ωB97M-V": 5.2, "PW6B95-D3(BJ)": 5.0, "PBE0-D3(BJ)": 5.3, "r²SCAN-D4": 5.1}, {"member": "AlH(CH3CH(CH3)O)(CH3) + AlH3 → AlH2(CH3CH(CH3)O) + AlH2(CH3)", "note": "Its own record has doubts.", "ωB97M-V": 3.0, "PW6B95-D3(BJ)": 2.6, "PBE0-D3(BJ)": 2.7, "r²SCAN-D4": 2.6}, {"member": "B(CH3)3 + AlH3 → BH(CH3)2 + AlH2(CH3)", "ωB97M-V": 7.9, "PW6B95-D3(BJ)": 6.2, "PBE0-D3(BJ)": 8.4, "r²SCAN-D4": 6.9}, {"member": "BH(CH3)2 + AlH3 → BH2CH3 + AlH2(CH3)", "note": "Its own record has doubts.", "ωB97M-V": 11.1, "PW6B95-D3(BJ)": 10.9, "PBE0-D3(BJ)": 12.7, "r²SCAN-D4": 11.1}, {"member": "Ga(CH3)3 + AlH3 → GaH(CH3)2 + AlH2(CH3)", "ωB97M-V": -12.8, "PW6B95-D3(BJ)": -12.8, "PBE0-D3(BJ)": -13.0, "r²SCAN-D4": -14.4}, {"member": "GaH(CH3)2 + AlH3 → GaH2(CH3) + AlH2(CH3)", "note": "Its own record has doubts.", "ωB97M-V": -12.5, "PW6B95-D3(BJ)": -12.0, "PBE0-D3(BJ)": -12.4, "r²SCAN-D4": -13.8}, {"member": "GaH2(CH3) + AlH3 → GaH3 + AlH2(CH3)", "note": "Its own record has doubts.", "ωB97M-V": -12.5, "PW6B95-D3(BJ)": -11.5, "PBE0-D3(BJ)": -12.0, "r²SCAN-D4": -13.4}, {"member": "In(CH3)3 + AlH3 → InH(CH3)2 + AlH2(CH3)", "ωB97M-V": -26.0, "PW6B95-D3(BJ)": -25.1, "PBE0-D3(BJ)": -26.3, "r²SCAN-D4": -28.2}, {"member": "InH(CH3)2 + AlH3 → InH2(CH3) + AlH2(CH3)", "ωB97M-V": -25.4, "PW6B95-D3(BJ)": -24.3, "PBE0-D3(BJ)": -25.5, "r²SCAN-D4": -27.4}, {"member": "InH2(CH3) + AlH3 → InH3 + AlH2(CH3)", "note": "Its own record has doubts.", "ωB97M-V": -25.5, "PW6B95-D3(BJ)": -24.1, "PBE0-D3(BJ)": -25.4, "r²SCAN-D4": -27.2}, {"member": "Nb(CH3)3Cl2 + AlH3 → NbH(CH3)2Cl2 + AlH2(CH3)", "note": "Its own record has doubts.", "ωB97M-V": -13.6, "PW6B95-D3(BJ)": -12.2, "PBE0-D3(BJ)": -13.6, "r²SCAN-D4": -12.9}, {"member": "Pt(CH3)2(CO)2 + AlH3 → PtH(CH3)(CO)2 + AlH2(CH3)", "note": "Its own record has doubts.", "ωB97M-V": -47.9, "PW6B95-D3(BJ)": -45.8, "PBE0-D3(BJ)": -46.7, "r²SCAN-D4": -46.4}, {"member": "Pt(CH3)2(cod) + AlH3 → PtH(CH3)(cod) + AlH2(CH3) (cod is 1,5-cyclooctadiene, C8H12)", "note": "Its own record has doubts.", "ωB97M-V": -40.9, "PW6B95-D3(BJ)": -39.9, "PBE0-D3(BJ)": -40.8, "r²SCAN-D4": -41.1}, {"member": "Pt(CH3)3Cp + AlH3 → PtH(CH3)2Cp + AlH2(CH3) (Cp is cyclopentadienyl, C5H5)", "note": "Its own record has doubts.", "ωB97M-V": -60.1, "PW6B95-D3(BJ)": -57.6, "PBE0-D3(BJ)": -60.1, "r²SCAN-D4": -59.8}, {"member": "Pt(MeCp)(CH3)3 + AlH3 → PtH(MeCp)(CH3)2 + AlH2(CH3) (MeCp is methylcyclopentadienyl, C6H7)", "note": "Its own record has doubts.", "ωB97M-V": -59.8, "PW6B95-D3(BJ)": -57.2, "PBE0-D3(BJ)": -59.9, "r²SCAN-D4": -59.6}, {"member": "PtH(CH3)(CO)2 + AlH3 → PtH2(CO)2 + AlH2(CH3)", "ωB97M-V": -55.2, "PW6B95-D3(BJ)": -52.3, "PBE0-D3(BJ)": -53.1, "r²SCAN-D4": -53.7}, {"member": "PtH(CH3)(cod) + AlH3 → PtH2(cod) + AlH2(CH3) (cod is 1,5-cyclooctadiene, C8H12)", "note": "Its own record has doubts.", "ωB97M-V": -46.4, "PW6B95-D3(BJ)": -44.6, "PBE0-D3(BJ)": -45.1, "r²SCAN-D4": -46.1}, {"member": "PtH(CH3)2Cp + AlH3 → PtH2(CH3)Cp + AlH2(CH3) (Cp is cyclopentadienyl, C5H5)", "note": "Its own record has doubts.", "ωB97M-V": -67.1, "PW6B95-D3(BJ)": -64.1, "PBE0-D3(BJ)": -66.3, "r²SCAN-D4": -66.6}, {"member": "PtH(MeCp)(CH3)2 + AlH3 → PtH2(MeCp)(CH3) + AlH2(CH3) (MeCp is methylcyclopentadienyl, C6H7)", "note": "Its own record has doubts.", "ωB97M-V": -67.2, "PW6B95-D3(BJ)": -64.3, "PBE0-D3(BJ)": -66.4, "r²SCAN-D4": -66.8}, {"member": "PtH2(CH3)Cp + AlH3 → PtH3Cp + AlH2(CH3) (Cp is cyclopentadienyl, C5H5)", "note": "Its own record has doubts.", "ωB97M-V": -73.5, "PW6B95-D3(BJ)": -69.7, "PBE0-D3(BJ)": -71.8, "r²SCAN-D4": -72.5}, {"member": "PtH2(MeCp)(CH3) + AlH3 → PtH3(MeCp) + AlH2(CH3) (MeCp is methylcyclopentadienyl, C6H7)", "note": "Its own record has doubts.", "ωB97M-V": -69.6, "PW6B95-D3(BJ)": -65.8, "PBE0-D3(BJ)": -68.3, "r²SCAN-D4": -69.2}, {"member": "Ru(CH3)Cp(CO)2 + AlH3 → RuHCp(CO)2 + AlH2(CH3) (Cp is cyclopentadienyl, C5H5)", "ωB97M-V": -74.0, "PW6B95-D3(BJ)": -71.5, "PBE0-D3(BJ)": -74.1, "r²SCAN-D4": -73.9}, {"member": "Si(CH3)3(N(CH3)2) + AlH3 → SiH(CH3)2(N(CH3)2) + AlH2(CH3)", "ωB97M-V": 3.5, "PW6B95-D3(BJ)": 0.6, "PBE0-D3(BJ)": 2.0, "r²SCAN-D4": 0.8}, {"member": "Si(CH3)4 + AlH3 → SiH(CH3)3 + AlH2(CH3)", "ωB97M-V": 2.5, "PW6B95-D3(BJ)": -0.1, "PBE0-D3(BJ)": 1.5, "r²SCAN-D4": 0.0}, {"member": "SiCl(CH3)3 + AlH3 → SiHCl(CH3)2 + AlH2(CH3)", "ωB97M-V": 8.8, "PW6B95-D3(BJ)": 6.2, "PBE0-D3(BJ)": 7.8, "r²SCAN-D4": 6.4}, {"member": "SiH(CH3)2(N(CH3)2) + AlH3 → SiH2(CH3)(N(CH3)2) + AlH2(CH3)", "ωB97M-V": 3.5, "PW6B95-D3(BJ)": 1.1, "PBE0-D3(BJ)": 2.4, "r²SCAN-D4": 1.2}, {"member": "SiH(CH3)3 + AlH3 → SiH2(CH3)2 + AlH2(CH3)", "ωB97M-V": 1.0, "PW6B95-D3(BJ)": -1.0, "PBE0-D3(BJ)": 0.3, "r²SCAN-D4": -1.2}, {"member": "SiH2(CH3)(N(CH3)2) + AlH3 → SiH3N(CH3)2 + AlH2(CH3)", "ωB97M-V": 2.8, "PW6B95-D3(BJ)": 1.2, "PBE0-D3(BJ)": 2.5, "r²SCAN-D4": 0.8}, {"member": "SiH2(CH3)2 + AlH3 → SiH3CH3 + AlH2(CH3)", "ωB97M-V": -1.1, "PW6B95-D3(BJ)": -2.4, "PBE0-D3(BJ)": -1.4, "r²SCAN-D4": -3.0}, {"member": "SiH2ClCH3 + AlH3 → SiH3Cl + AlH2(CH3)", "ωB97M-V": 8.0, "PW6B95-D3(BJ)": 6.9, "PBE0-D3(BJ)": 8.0, "r²SCAN-D4": 6.5}, {"member": "SiHCl(CH3)2 + AlH3 → SiH2ClCH3 + AlH2(CH3)", "ωB97M-V": 8.5, "PW6B95-D3(BJ)": 6.6, "PBE0-D3(BJ)": 8.0, "r²SCAN-D4": 6.6}, {"member": "Sn(CH3)4 + AlH3 → SnH(CH3)3 + AlH2(CH3)", "ωB97M-V": -20.0, "PW6B95-D3(BJ)": -20.7, "PBE0-D3(BJ)": -20.8, "r²SCAN-D4": -23.0}, {"member": "SnH(CH3)3 + AlH3 → SnH2(CH3)2 + AlH2(CH3)", "ωB97M-V": -21.2, "PW6B95-D3(BJ)": -21.5, "PBE0-D3(BJ)": -21.8, "r²SCAN-D4": -24.0}, {"member": "SnH2(CH3)2 + AlH3 → SnH3(CH3) + AlH2(CH3)", "ωB97M-V": -22.3, "PW6B95-D3(BJ)": -22.2, "PBE0-D3(BJ)": -22.7, "r²SCAN-D4": -24.9}, {"member": "SnH3(CH3) + AlH3 → SnH4 + AlH2(CH3)", "ωB97M-V": -23.4, "PW6B95-D3(BJ)": -22.8, "PBE0-D3(BJ)": -23.5, "r²SCAN-D4": -25.8}, {"member": "Ta(CH3)3Cl2 + AlH3 → TaH(CH3)2Cl2 + AlH2(CH3)", "note": "Its own record has doubts.", "ωB97M-V": -7.8, "PW6B95-D3(BJ)": -7.6, "PBE0-D3(BJ)": -8.4, "r²SCAN-D4": -8.3}, {"member": "TaH(CH3)2Cl2 + AlH3 → TaH2(CH3)Cl2 + AlH2(CH3)", "note": "Its own record has doubts.", "ωB97M-V": 3.7, "PW6B95-D3(BJ)": 4.3, "PBE0-D3(BJ)": 4.6, "r²SCAN-D4": 4.8}, {"member": "TaH2(CH3)Cl2 + AlH3 → TaH3Cl2 + AlH2(CH3)", "note": "Its own record has doubts.", "ωB97M-V": -8.5, "PW6B95-D3(BJ)": -1.8, "PBE0-D3(BJ)": -4.5, "r²SCAN-D4": 1.8}, {"member": "Ti(CH3)2Cp2 + AlH3 → TiH(CH3)Cp2 + AlH2(CH3) (Cp is cyclopentadienyl, C5H5)", "ωB97M-V": -36.3, "PW6B95-D3(BJ)": -32.4, "PBE0-D3(BJ)": -36.6, "r²SCAN-D4": -34.1}, {"member": "Ti(CH3)Cl3 + AlH3 → TiHCl3 + AlH2(CH3)", "note": "Its own record has doubts.", "ωB97M-V": 13.2, "PW6B95-D3(BJ)": 17.2, "PBE0-D3(BJ)": 17.9, "r²SCAN-D4": 20.2}, {"member": "W(CH3)6 + AlH3 → WH(CH3)5 + AlH2(CH3)", "note": "Its own record has doubts.", "ωB97M-V": -47.1, "PW6B95-D3(BJ)": -47.5, "PBE0-D3(BJ)": -53.0, "r²SCAN-D4": -51.1}, {"member": "WH(CH3)5 + AlH3 → WH2(CH3)4 + AlH2(CH3)", "note": "Its own record has doubts.", "ωB97M-V": -52.6, "PW6B95-D3(BJ)": -51.7, "PBE0-D3(BJ)": -55.6, "r²SCAN-D4": -54.0}, {"member": "Zn(CH3)2 + AlH3 → ZnH(CH3) + AlH2(CH3)", "ωB97M-V": -18.4, "PW6B95-D3(BJ)": -16.7, "PBE0-D3(BJ)": -17.4, "r²SCAN-D4": -18.9}], "agreement": {"margin": 4.0, "all methods": {"on_each_member's_sign": {"agree": 34, "disagree": 0, "too_close_to_tell": 13}, "on_each_pair's_order": {"agree": 925, "disagree": 1, "too_close_to_tell": 155}}, "PW6B95-D3(BJ) against ωB97M-V": {"on_each_member's_sign": {"agree": 34, "disagree": 0, "too_close_to_tell": 13}, "on_each_pair's_order": {"agree": 934, "disagree": 0, "too_close_to_tell": 147}, "mean_difference": 0.628, "mean_absolute_difference_as_percent_of_the_mean_size": 6.9, "mean_absolute_difference_in_changes_between_members_as_percent_of_their_mean_size": 7.8}, "PBE0-D3(BJ) against ωB97M-V": {"on_each_member's_sign": {"agree": 35, "disagree": 0, "too_close_to_tell": 12}, "on_each_pair's_order": {"agree": 946, "disagree": 0, "too_close_to_tell": 135}, "mean_difference": 0.0489, "mean_absolute_difference_as_percent_of_the_mean_size": 3.8, "mean_absolute_difference_in_changes_between_members_as_percent_of_their_mean_size": 4.9}, "r²SCAN-D4 against ωB97M-V": {"on_each_member's_sign": {"agree": 34, "disagree": 0, "too_close_to_tell": 13}, "on_each_pair's_order": {"agree": 934, "disagree": 1, "too_close_to_tell": 146}, "mean_difference": -0.481, "mean_absolute_difference_as_percent_of_the_mean_size": 6.8, "mean_absolute_difference_in_changes_between_members_as_percent_of_their_mean_size": 7.5}}}, {"quantity": "the enthalpy of the fastest path's highest saddle over the free reactants at 298 K, in kJ/mol", "methods_and_checks": ["Single points in def2-TZVPD in PySCF, on ωB97X-D3(BJ) structures (or in a few cases ωB97X-V's) that the learned potential OrbMol-v2 proposed, with harmonic thermal terms. Each is one reaction of free molecules in the gas, which was listed by rule, and the pair may react faster in another way. Against measurements on small molecules, ωB97M-V missed three of our five marks. Its reaction enthalpies are off by 7 kJ/mol on average (8%) in 27 cases with no transition metal, which passed, and by 20 (24%) in 14 with one, which missed. Its 16 rates of abstraction are off threefold on average, which passed. Its 12 other rates are off twentyfold, and their changes between like cases by 106%, which missed. The worst are its only two of transition metals: Ti(NMe2)4 with NH3 is ten million times too slow, for no known reason, and Fe(CO)4 with H2, which changes spin, 20,000 times too fast. Its 20 activation energies are off by 7 kJ/mol (42%), which missed. In that order CCSD(T), which lacks that Ti case, is off by 6%, 16%, elevenfold, eightfold and 21%. Four more cases have no calculated rate. Nearly all the rates are of silanes and germanes, and none is of Mo, W, Ru, Rh or Ir, nor of an exchange between centres, a silylation, an addition to an oxo or a transfer of O."], "members": [{"member": "GaH(CH3)2 + AlH3 → GaH2(CH3) + AlH2(CH3)", "note": "Its own record has doubts.", "ωB97M-V": -55.5, "PW6B95-D3(BJ)": -62.6, "PBE0-D3(BJ)": -63.8, "r²SCAN-D4": -67.3}, {"member": "GaH2(CH3) + AlH3 → GaH3 + AlH2(CH3)", "note": "Its own record has doubts.", "ωB97M-V": -42.1, "PW6B95-D3(BJ)": -48.7, "PBE0-D3(BJ)": -52.3, "r²SCAN-D4": -57.1}, {"member": "Nb(CH3)3Cl2 + AlH3 → NbH(CH3)2Cl2 + AlH2(CH3)", "note": "Its own record has doubts.", "ωB97M-V": -54.9, "PW6B95-D3(BJ)": -65.3, "PBE0-D3(BJ)": -65.6, "r²SCAN-D4": -58.3}, {"member": "Pt(CH3)2(CO)2 + AlH3 → PtH(CH3)(CO)2 + AlH2(CH3)", "note": "Its own record has doubts.", "ωB97M-V": -33.9, "PW6B95-D3(BJ)": -35.9, "PBE0-D3(BJ)": -39.0, "r²SCAN-D4": -37.2}, {"member": "Pt(CH3)2(cod) + AlH3 → PtH(CH3)(cod) + AlH2(CH3) (cod is 1,5-cyclooctadiene, C8H12)", "note": "Its own record has doubts.", "ωB97M-V": -56.2, "PW6B95-D3(BJ)": -60.8, "PBE0-D3(BJ)": -61.5, "r²SCAN-D4": -57.7}, {"member": "Pt(CH3)3Cp + AlH3 → PtH(CH3)2Cp + AlH2(CH3) (Cp is cyclopentadienyl, C5H5)", "note": "Its own record has doubts.", "ωB97M-V": 35.9, "PW6B95-D3(BJ)": 24.1, "PBE0-D3(BJ)": 25.7, "r²SCAN-D4": 21.4}, {"member": "Pt(MeCp)(CH3)3 + AlH3 → PtH(MeCp)(CH3)2 + AlH2(CH3) (MeCp is methylcyclopentadienyl, C6H7)", "note": "Its own record has doubts."}, {"member": "PtH(CH3)(cod) + AlH3 → PtH2(cod) + AlH2(CH3) (cod is 1,5-cyclooctadiene, C8H12)", "note": "Its own record has doubts.", "ωB97M-V": -65.5, "PW6B95-D3(BJ)": -68.8, "PBE0-D3(BJ)": -70.1, "r²SCAN-D4": -67.9}, {"member": "PtH(CH3)2Cp + AlH3 → PtH2(CH3)Cp + AlH2(CH3) (Cp is cyclopentadienyl, C5H5)", "note": "Its own record has doubts.", "ωB97M-V": 31.9, "PBE0-D3(BJ)": 21.6, "r²SCAN-D4": 18.9}, {"member": "PtH(MeCp)(CH3)2 + AlH3 → PtH2(MeCp)(CH3) + AlH2(CH3) (MeCp is methylcyclopentadienyl, C6H7)", "note": "Its own record has doubts.", "ωB97M-V": 28.0, "PW6B95-D3(BJ)": 16.9, "PBE0-D3(BJ)": 16.2, "r²SCAN-D4": 14.0}, {"member": "PtH2(CH3)Cp + AlH3 → PtH3Cp + AlH2(CH3) (Cp is cyclopentadienyl, C5H5)", "note": "Its own record has doubts.", "ωB97M-V": 30.8, "PW6B95-D3(BJ)": 21.5, "PBE0-D3(BJ)": 18.7, "r²SCAN-D4": 15.3}, {"member": "PtH2(MeCp)(CH3) + AlH3 → PtH3(MeCp) + AlH2(CH3) (MeCp is methylcyclopentadienyl, C6H7)", "note": "Its own record has doubts.", "ωB97M-V": 25.8, "PBE0-D3(BJ)": 12.3, "r²SCAN-D4": 9.2}, {"member": "Ru(CH3)Cp(CO)2 + AlH3 → RuHCp(CO)2 + AlH2(CH3) (Cp is cyclopentadienyl, C5H5)", "ωB97M-V": 78.7, "PW6B95-D3(BJ)": 67.4, "PBE0-D3(BJ)": 73.0, "r²SCAN-D4": 71.2}, {"member": "Si(CH3)3(N(CH3)2) + AlH3 → SiH(CH3)2(N(CH3)2) + AlH2(CH3)", "ωB97M-V": 66.5, "PW6B95-D3(BJ)": 53.6, "PBE0-D3(BJ)": 54.4, "r²SCAN-D4": 55.2}, {"member": "Si(CH3)4 + AlH3 → SiH(CH3)3 + AlH2(CH3)", "ωB97M-V": 90.0, "PW6B95-D3(BJ)": 79.5, "PBE0-D3(BJ)": 76.2, "r²SCAN-D4": 73.3}, {"member": "SiCl(CH3)3 + AlH3 → SiHCl(CH3)2 + AlH2(CH3)", "ωB97M-V": 94.0, "PW6B95-D3(BJ)": 81.4, "PBE0-D3(BJ)": 78.9, "r²SCAN-D4": 76.7}, {"member": "SiH(CH3)2(N(CH3)2) + AlH3 → SiH2(CH3)(N(CH3)2) + AlH2(CH3)", "ωB97M-V": 54.6, "PW6B95-D3(BJ)": 41.3, "PBE0-D3(BJ)": 38.0, "r²SCAN-D4": 36.7}, {"member": "SiH(CH3)3 + AlH3 → SiH2(CH3)2 + AlH2(CH3)", "ωB97M-V": 79.4, "PW6B95-D3(BJ)": 68.6, "PBE0-D3(BJ)": 64.0, "r²SCAN-D4": 62.2}, {"member": "SiH2(CH3)(N(CH3)2) + AlH3 → SiH3N(CH3)2 + AlH2(CH3)", "ωB97M-V": 55.9, "PW6B95-D3(BJ)": 42.3, "PBE0-D3(BJ)": 39.2, "r²SCAN-D4": 37.1}, {"member": "SiH2(CH3)2 + AlH3 → SiH3CH3 + AlH2(CH3)", "ωB97M-V": 83.3, "PW6B95-D3(BJ)": 72.2, "PBE0-D3(BJ)": 67.7, "r²SCAN-D4": 65.7}, {"member": "SiH2ClCH3 + AlH3 → SiH3Cl + AlH2(CH3)", "ωB97M-V": 79.3, "PW6B95-D3(BJ)": 66.3, "PBE0-D3(BJ)": 61.5, "r²SCAN-D4": 60.8}, {"member": "SiHCl(CH3)2 + AlH3 → SiH2ClCH3 + AlH2(CH3)", "ωB97M-V": 81.2, "PW6B95-D3(BJ)": 68.5, "PBE0-D3(BJ)": 63.9, "r²SCAN-D4": 63.8}, {"member": "Sn(CH3)4 + AlH3 → SnH(CH3)3 + AlH2(CH3)", "ωB97M-V": 22.4, "PW6B95-D3(BJ)": 11.2, "PBE0-D3(BJ)": 8.9, "r²SCAN-D4": 2.8}, {"member": "SnH(CH3)3 + AlH3 → SnH2(CH3)2 + AlH2(CH3)", "ωB97M-V": 25.6, "PW6B95-D3(BJ)": 14.4, "PBE0-D3(BJ)": 11.3, "r²SCAN-D4": 6.6}, {"member": "SnH2(CH3)2 + AlH3 → SnH3(CH3) + AlH2(CH3)", "ωB97M-V": 34.4, "PW6B95-D3(BJ)": 23.3, "PBE0-D3(BJ)": 20.1, "r²SCAN-D4": 15.7}, {"member": "SnH3(CH3) + AlH3 → SnH4 + AlH2(CH3)", "ωB97M-V": 43.8, "PBE0-D3(BJ)": 29.3, "r²SCAN-D4": 25.0}, {"member": "Ta(CH3)3Cl2 + AlH3 → TaH(CH3)2Cl2 + AlH2(CH3)", "note": "Its own record has doubts.", "ωB97M-V": -46.6, "PW6B95-D3(BJ)": -52.3, "PBE0-D3(BJ)": -51.3, "r²SCAN-D4": -51.6}, {"member": "TaH(CH3)2Cl2 + AlH3 → TaH2(CH3)Cl2 + AlH2(CH3)", "note": "Its own record has doubts.", "ωB97M-V": -40.1, "PW6B95-D3(BJ)": -45.0, "PBE0-D3(BJ)": -43.7, "r²SCAN-D4": -44.0}, {"member": "Ti(CH3)Cl3 + AlH3 → TiHCl3 + AlH2(CH3)", "note": "Its own record has doubts.", "ωB97M-V": 0.6, "PW6B95-D3(BJ)": -9.2, "PBE0-D3(BJ)": -7.7, "r²SCAN-D4": -2.4}, {"member": "W(CH3)6 + AlH3 → WH(CH3)5 + AlH2(CH3)", "note": "Its own record has doubts.", "ωB97M-V": -25.0, "PW6B95-D3(BJ)": -31.4, "PBE0-D3(BJ)": -28.1, "r²SCAN-D4": -27.5}, {"member": "WH(CH3)5 + AlH3 → WH2(CH3)4 + AlH2(CH3)", "note": "Its own record has doubts.", "ωB97M-V": -122.1, "PW6B95-D3(BJ)": -127.9, "PBE0-D3(BJ)": -125.9, "r²SCAN-D4": -121.2}]}]}